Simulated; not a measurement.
{"material": "Fm-3m MgSe(100) on R-3m GeSb₂Te₄(0001)", "family": "junctions of semiconductors and insulators", "design": {"substrate": "GeSb2Te4", "film": "MgSe", "fit": 1}, "method": "One abrupt interface between two stoichiometric slabs in vacuum, at 0 K, with the film strained to the substrate. Indices are on the axes of each space group's standard setting. Each crystal was relaxed beforehand in r²SCAN+rVV10 in VASP. The learned potential PET-MAD ranked its faces and endings, and with D3 chose the arrangement, and but for magnetic metals and some other magnets set the film's thinning and inner displacements and each slab's far face, which DFT holds as they are. r²SCAN+rVV10 in our DFT code (PAW, 480 eV, dipole correction) relaxed up to 6 Å on each side of the interface, and the same atoms of each slab alone, for up to three pairs of endings. The values are those of the pair with the highest work of separation less the cost of its two cuts, which is the potential's less what the bare slabs gain in DFT. Band edges are those of the unstrained bulk crystals in HSE06, plus any spin–orbit shift, lined up by the atoms' potentials in each slab's middle, and followed to the interface along any field there. The spin–orbit shifts of GeSb₂Te₄ are HSE06's own, on that build. They're how far the whole zone's edges move, against the mean potential, when the coupling is turned on. The spin–orbit shifts of MgSe are from r²SCAN in VASP.", "check_against_measurements": {"summary": "The valence offsets were compared with published measurements on 103 pairs, whatever face was measured, and the conduction offsets on 40, many of them derived from measured gaps. They were 0.91 and 0.93 eV off (root mean square). Half of the valence offsets were within 0.38 eV, but 19 missed by over 1 eV, and the worst by 3.9 eV. Sorted afterwards, those with a face that is said to be made neutral by a partly filled plane, or with a warning of a field, did no better than predicting no change, and those with a gap of over 6 eV were about 1.2 eV off. The work and the dipole are unchecked. About a fifth of the library was added after this comparison: most of its magnets, ordered alloys and semimetals, every crystal of over 24 atoms, and those with Pr, Nd or a noble gas.", "properties": {"valence offset": {"bar": "missed, with a mean error in a change of 0.92 eV, against a bar of 0.35 and 1.76 for predicting no change", "least_change_taken_as_resolved": "0.95 eV"}, "conduction offset": {"bar": "missed, with a mean error in a change of 0.70 eV, against a bar of 0.35 and 1.42 for predicting no change", "least_change_taken_as_resolved": "0.95 eV"}}}, "known_limit": "Our DFT code often warns that a k-mesh, which is shifted off Γ, lacks the crystal's symmetry. For 107 bulk crystals with that warning, the HSE06 gaps were within 0.1 eV of VASP's. Its effect on the slabs is untested.", "warnings": ["GeSb₂Te₄ is a small ordered cell, which stands for a crystal whose mixed atoms are usually disordered. Its gap and band edges may differ from a random one's by a few tenths of an eV.", "Nothing tests how far the two crystals would react in time, or whether this interface could be grown. Other faces, endings or oxygen contents can give very different values."], "caution": "Some of these results are doubtful; see the notes after them.", "substrate": {"formula": "GeSb2Te4", "space_group": "R-3m", "lattice_lengths_A": [4.26, 4.26, 41.25], "face": "(0001)", "cells_in_the_ending": 1, "outer_planes_before_relaxing": "Te, Sb at 1.7 Å", "on_the_relaxed_bare_face": "each element's outermost atom lies at a depth of 0.0 Å for Te, 1.7 Å for Sb and 5.4 Å for Ge", "hse06_gap_eV": 0.12, "r2scan_rvv10_gap_without_spin_orbit_coupling_eV": 0.31, "spin_orbit_coupling_included": true, "bare_ionisation_energy_eV": 4.57, "bare_electron_affinity_eV": 4.45}, "film": {"formula": "MgSe", "space_group": "Fm-3m", "lattice_lengths_A": [5.451, 5.451, 5.451], "face": "(100)", "cells_in_the_ending": 1, "outer_planes_before_relaxing": "MgSe, MgSe at 2.7 Å", "on_the_relaxed_bare_face": "each element's outermost atom lies at a depth of 0.0 Å for Se and 0.3 Å for Mg", "note": "The lattice lengths are the unstrained crystal's, and the bare levels the strained film's.", "hse06_gap_eV": 2.54, "r2scan_rvv10_gap_without_spin_orbit_coupling_eV": 2.47, "spin_orbit_coupling_included": true, "bare_ionisation_energy_eV": 5.54, "bare_electron_affinity_eV": 3.01}, "fit": "8 cells of MgSe(100) on 7 of GeSb₂Te₄(0001), with [01-1] along [10-10], in 110.0 Å² and 210 atoms; the film is strained by −3.3% and −4.3% in the plane and +2.5% along its normal", "values": {"valence_offset_eV": -0.88, "conduction_offset_eV": 1.53, "work_of_separation_J_per_m2": 0.32, "shortest_distance_across_A": 3.42, "interface_dipole_eV": 0.1, "alignment": "straddling (type I), with the lower conduction edge in GeSb₂Te₄ and the higher valence edge in GeSb₂Te₄"}, "standard_errors": {}, "definitions": {"valence_offset_eV": "The film's valence edge less the substrate's.", "conduction_offset_eV": "The film's conduction edge less the substrate's.", "work_of_separation_J_per_m2": "The energy to part the interface into two relaxed slabs, with the film still strained.", "shortest_distance_across_A": "The shortest distance between an atom of the substrate and one of the film.", "interface_dipole_eV": "How far joining raises the film's levels against the substrate's, from where a common vacuum level puts them."}, "search": ["the learned potential PET-MAD, with D3's dispersion, relaxed 32 placings, and has a work of separation of 0.36 J/m² for this one", "GeSb₂Te₄ ends, before relaxing and in one cell of its face, in Te, Sb at 1.7 Å", "MgSe ends, before relaxing and in one cell of its face, in MgSe, MgSe at 2.7 Å"], "other_endings": [], "bonding": "shortest distance across 3.42 Å (Mg–Te, the film's atom first); contacts within 1.17 times their covalent radii and 0.7 Å of both atoms' shortest: none", "structure": {"cell_A": [[0.0, 7.378, 0.0], [-14.909, -3.689, 0.0], [0.0, 0.0, 57.6]], "symbols": "Te Sb Te Ge Te Sb Te Te Sb Te Ge Te Sb Te Te Sb Te Ge Te Sb Te Te Sb Te Ge Te Sb Te Te Sb Te Ge Te Sb Te Te Sb Te Ge Te Sb Te Te Sb Te Ge Te Sb Te Te Sb Te Ge Te Sb Te Te Sb Te Ge Te Sb Te Te Sb Te Ge Te Sb Te Te Sb Te Ge Te Sb Te Te Sb Te Ge Te Sb Te Te Sb Te Ge Te Sb Te Te Sb Te Ge Te Sb Te Mg Se Mg Se Mg Se Mg Se Mg Se Mg Se Mg Se Mg Se Mg Se Mg Se Mg Se Mg Se Mg Se Mg Se Mg Se Mg Se Mg Se Mg Se Mg Se Mg Se Mg Se Mg Se Mg Se Mg Se Mg Se Mg Se Mg Se Mg Se Mg Se Mg Se Mg Se Mg Se Mg Se Mg Se Mg Se Mg Se Mg Se Mg Se Mg Se Mg Se Mg Se Mg Se Mg Se Mg Se Mg Se Mg Se Mg Se Mg Se Mg Se Mg Se Mg Se Mg Se Mg Se Mg Se Mg Se Mg Se", "substrate_atoms": 98, "positions_from_the_learned_potential_A": [[-12.78, 2.46, 6.51], [-10.64, 1.23, 8.21], [-12.78, 0.0, 10.22], [-12.78, 2.46, 11.87], [-10.65, 1.23, 13.56], [-10.65, 3.69, 15.57], [-12.78, 2.46, 17.27], [-10.65, 1.23, 20.23], [-12.78, 0.0, 21.93], [-12.78, 2.46, 23.94], [-10.65, 1.23, 25.62], [-10.64, 3.71, 27.26], [-12.8, 2.49, 29.31], [-10.62, 1.24, 31.0], [-8.52, 2.46, 6.51], [-6.38, 1.23, 8.21], [-8.52, 0.0, 10.22], [-8.52, 2.46, 11.87], [-6.39, 1.23, 13.56], [-6.39, 3.69, 15.57], [-8.52, 2.46, 17.27], [-6.39, 1.23, 20.23], [-8.52, 0.0, 21.93], [-8.52, 2.46, 23.94], [-6.39, 1.23, 25.62], [-6.4, 3.7, 27.27], [-8.52, 2.49, 29.31], [-6.42, 1.25, 31.0], [-10.65, -1.23, 6.51], [-8.51, 4.92, 8.21], [-10.65, 3.69, 10.22], [-10.65, -1.23, 11.87], [-8.52, 4.92, 13.56], [-8.52, -0.0, 15.57], [-10.65, -1.23, 17.27], [-8.52, 4.92, 20.23], [-10.65, 3.69, 21.93], [-10.65, -1.23, 23.94], [-8.52, 4.92, 25.62], [-8.52, -0.02, 27.29], [-10.64, -1.21, 29.27], [-8.52, 4.91, 30.96], [-4.26, 2.46, 6.51], [-2.12, 1.23, 8.21], [-4.26, 0.0, 10.22], [-4.26, 2.46, 11.87], [-2.13, 1.23, 13.56], [-2.13, 3.69, 15.57], [-4.26, 2.46, 17.27], [-2.13, 1.23, 20.23], [-4.26, 0.0, 21.93], [-4.26, 2.46, 23.94], [-2.13, 1.23, 25.62], [-2.15, 3.69, 27.27], [-4.24, 2.49, 29.31], [-2.2, 1.23, 30.99], [-6.39, -1.23, 6.51], [-4.25, 4.92, 8.21], [-6.39, 3.69, 10.22], [-6.39, -1.23, 11.87], [-4.26, 4.92, 13.56], [-4.26, -0.0, 15.57], [-6.39, -1.23, 17.27], [-4.26, 4.92, 20.23], [-6.39, 3.69, 21.93], [-6.39, -1.23, 23.94], [-4.26, 4.92, 25.62], [-4.25, -0.02, 27.29], [-6.41, -1.21, 29.27], [-4.22, 4.91, 30.97], [-14.91, -1.23, 6.51], [-12.77, -2.46, 8.21], [-14.91, -3.69, 10.22], [-14.91, -1.23, 11.87], [-12.78, -2.46, 13.56], [-12.78, -0.0, 15.57], [-14.91, -1.23, 17.27], [-12.78, -2.46, 20.23], [-14.91, -3.69, 21.93], [-14.91, -1.23, 23.94], [-12.78, -2.46, 25.62], [-12.79, -0.02, 27.29], [-14.89, -1.2, 29.29], [-12.83, -2.46, 30.97], [-2.13, 6.15, 6.51], [-14.9, 1.23, 8.21], [-2.13, 3.69, 10.22], [-2.13, 6.15, 11.87], [-0.0, 4.92, 13.56], [-0.0, 7.38, 15.57], [-2.13, 6.15, 17.27], [-0.0, 4.92, 20.23], [-2.13, 3.69, 21.93], [-2.13, 6.15, 23.94], [-0.0, 4.92, 25.62], [-14.9, 3.69, 27.28], [-2.16, 6.17, 29.29], [-14.85, 1.23, 30.99], [-2.93, 4.94, 50.84], [-4.79, 3.09, 51.09], [-4.79, 3.09, 48.31], [-2.93, 4.94, 48.17], [-2.92, 4.94, 45.42], [-4.79, 3.09, 45.42], [-4.79, 3.09, 42.63], [-2.92, 4.94, 42.63], [-2.92, 4.94, 39.84], [-4.79, 3.09, 39.84], [-4.79, 3.09, 37.0], [-2.93, 4.94, 37.09], [-2.93, 1.25, 34.37], [-4.79, 3.09, 34.22], [-2.93, 1.25, 50.84], [-4.79, -0.6, 51.09], [-4.79, -0.6, 48.31], [-2.93, 1.25, 48.17], [-2.92, 1.25, 45.42], [-4.79, -0.59, 45.42], [-4.79, -0.59, 42.63], [-2.92, 1.25, 42.63], [-2.92, 1.25, 39.84], [-4.79, -0.59, 39.84], [-4.79, -0.59, 36.99], [-2.92, 1.25, 37.07], [-2.93, 4.94, 34.42], [-4.79, -0.6, 34.2], [-6.65, 4.94, 50.84], [-8.52, 3.09, 51.09], [-8.52, 3.09, 48.31], [-6.65, 4.94, 48.17], [-6.65, 4.94, 45.42], [-8.52, 3.09, 45.42], [-8.52, 3.09, 42.63], [-6.65, 4.94, 42.63], [-6.65, 4.94, 39.84], [-8.52, 3.09, 39.84], [-8.52, 3.08, 37.0], [-6.65, 4.94, 37.1], [-6.66, 1.25, 34.35], [-8.52, 3.1, 34.22], [-6.65, 1.25, 50.84], [-8.52, -0.6, 51.09], [-8.52, -0.6, 48.31], [-6.65, 1.25, 48.17], [-6.65, 1.25, 45.42], [-8.52, -0.59, 45.42], [-8.52, -0.59, 42.63], [-6.65, 1.25, 42.63], [-6.65, 1.25, 39.84], [-8.52, -0.59, 39.84], [-8.52, -0.59, 37.0], [-6.65, 1.25, 37.07], [-6.65, 4.94, 34.46], [-8.52, -0.6, 34.21], [-10.38, -2.44, 50.84], [-12.24, 3.09, 51.09], [-12.24, 3.09, 48.31], [-10.38, -2.44, 48.17], [-10.38, -2.44, 45.42], [-12.24, 3.09, 45.42], [-12.24, 3.09, 42.63], [-10.38, -2.44, 42.63], [-10.38, -2.44, 39.84], [-12.24, 3.09, 39.84], [-12.24, 3.09, 37.0], [-10.38, -2.44, 37.1], [-10.38, 1.25, 34.35], [-12.24, 3.09, 34.22], [-10.38, 1.25, 50.84], [-12.24, -0.6, 51.09], [-12.24, -0.6, 48.31], [-10.38, 1.25, 48.17], [-10.38, 1.25, 45.42], [-12.24, -0.59, 45.42], [-12.24, -0.59, 42.63], [-10.38, 1.25, 42.63], [-10.38, 1.25, 39.84], [-12.24, -0.59, 39.84], [-12.24, -0.59, 36.99], [-10.38, 1.25, 37.07], [-10.38, -2.44, 34.46], [-12.24, -0.6, 34.21], [-14.11, -2.44, 50.84], [-1.06, 6.78, 51.09], [-1.06, 6.78, 48.31], [-14.11, -2.44, 48.17], [-14.11, -2.44, 45.42], [-1.06, 6.78, 45.42], [-1.06, 6.78, 42.63], [-14.11, -2.44, 42.63], [-14.11, -2.44, 39.84], [-1.06, 6.78, 39.84], [-1.06, 6.78, 36.99], [-14.1, -2.44, 37.09], [-14.11, 1.25, 34.37], [-1.06, 6.78, 34.21], [-14.11, 1.25, 50.84], [-1.06, 3.09, 51.09], [-1.06, 3.09, 48.31], [-14.11, 1.25, 48.17], [-14.11, 1.25, 45.42], [-1.06, 3.09, 45.42], [-1.06, 3.09, 42.63], [-14.11, 1.25, 42.63], [-14.11, 1.25, 39.84], [-1.06, 3.09, 39.84], [-1.06, 3.09, 37.0], [-14.11, 1.25, 37.08], [-14.11, -2.44, 34.42], [-1.07, 3.09, 34.21]], "relaxed_positions_A": [[-12.78, 2.46, 6.51], [-10.64, 1.23, 8.21], [-12.78, 0.0, 10.22], [-12.78, 2.46, 11.87], [-10.65, 1.23, 13.56], [-10.65, 3.69, 15.57], [-12.78, 2.46, 17.27], [-10.65, 1.23, 20.23], [-12.78, 0.0, 21.93], [-12.78, 2.46, 23.94], [-10.65, 1.23, 25.62], [-10.65, 3.7, 27.28], [-12.8, 2.49, 29.31], [-10.63, 1.25, 31.0], [-8.52, 2.46, 6.51], [-6.38, 1.23, 8.21], [-8.52, 0.0, 10.22], [-8.52, 2.46, 11.87], [-6.39, 1.23, 13.56], [-6.39, 3.69, 15.57], [-8.52, 2.46, 17.27], [-6.39, 1.23, 20.23], [-8.52, 0.0, 21.93], [-8.52, 2.46, 23.94], [-6.39, 1.23, 25.62], [-6.4, 3.7, 27.28], [-8.52, 2.49, 29.32], [-6.41, 1.25, 31.0], [-10.65, -1.23, 6.51], [-8.51, 4.92, 8.21], [-10.65, 3.69, 10.22], [-10.65, -1.23, 11.87], [-8.52, 4.92, 13.56], [-8.52, 0.0, 15.57], [-10.65, -1.23, 17.27], [-8.52, 4.92, 20.23], [-10.65, 3.69, 21.93], [-10.65, -1.23, 23.94], [-8.52, 4.92, 25.62], [-8.52, -0.01, 27.31], [-10.64, -1.2, 29.27], [-8.52, 4.93, 30.97], [-4.26, 2.46, 6.51], [-2.12, 1.23, 8.21], [-4.26, 0.0, 10.22], [-4.26, 2.46, 11.87], [-2.13, 1.23, 13.56], [-2.13, 3.69, 15.57], [-4.26, 2.46, 17.27], [-2.13, 1.23, 20.23], [-4.26, 0.0, 21.93], [-4.26, 2.46, 23.94], [-2.13, 1.23, 25.62], [-2.14, 3.69, 27.29], [-4.24, 2.49, 29.31], [-2.17, 1.25, 30.99], [-6.39, -1.23, 6.51], [-4.25, 4.92, 8.21], [-6.39, 3.69, 10.22], [-6.39, -1.23, 11.87], [-4.26, 4.92, 13.56], [-4.26, 0.0, 15.57], [-6.39, -1.23, 17.27], [-4.26, 4.92, 20.23], [-6.39, 3.69, 21.93], [-6.39, -1.23, 23.94], [-4.26, 4.92, 25.62], [-4.25, -0.0, 27.3], [-6.4, -1.2, 29.27], [-4.23, 4.93, 30.98], [-14.91, -1.23, 6.51], [-12.77, -2.46, 8.21], [-14.91, -3.69, 10.22], [-14.91, -1.23, 11.87], [-12.78, -2.46, 13.56], [-12.78, 0.0, 15.57], [-14.91, -1.23, 17.27], [-12.78, -2.46, 20.23], [-14.91, -3.69, 21.93], [-14.91, -1.23, 23.94], [-12.78, -2.46, 25.62], [-12.79, -0.0, 27.3], [-14.88, -1.2, 29.29], [-12.81, -2.45, 30.98], [-2.13, 6.15, 6.51], [-14.9, 1.23, 8.21], [-2.13, 3.69, 10.22], [-2.13, 6.15, 11.87], [0.0, 4.92, 13.56], [0.0, 7.38, 15.57], [-2.13, 6.15, 17.27], [0.0, 4.92, 20.23], [-2.13, 3.69, 21.93], [-2.13, 6.15, 23.94], [0.0, 4.92, 25.62], [-14.9, 3.69, 27.29], [-2.16, 6.18, 29.29], [-14.87, 1.25, 30.99], [-2.93, 4.94, 50.88], [-4.79, 3.09, 51.14], [-4.79, 3.09, 48.35], [-2.93, 4.93, 48.22], [-2.93, 4.94, 45.47], [-4.79, 3.09, 45.47], [-4.79, 3.09, 42.68], [-2.93, 4.94, 42.68], [-2.93, 4.94, 39.89], [-4.79, 3.09, 39.89], [-4.79, 3.09, 37.02], [-2.93, 4.94, 37.12], [-2.93, 1.25, 34.42], [-4.79, 3.09, 34.22], [-2.93, 1.25, 50.88], [-4.79, -0.6, 51.14], [-4.79, -0.6, 48.35], [-2.93, 1.25, 48.22], [-2.93, 1.25, 45.47], [-4.79, -0.6, 45.47], [-4.79, -0.6, 42.68], [-2.93, 1.25, 42.68], [-2.93, 1.25, 39.89], [-4.79, -0.6, 39.89], [-4.79, -0.59, 37.02], [-2.92, 1.25, 37.11], [-2.93, 4.94, 34.45], [-4.79, -0.6, 34.22], [-6.65, 4.94, 50.88], [-8.52, 3.09, 51.14], [-8.52, 3.09, 48.35], [-6.66, 4.93, 48.22], [-6.65, 4.94, 45.47], [-8.52, 3.09, 45.47], [-8.52, 3.09, 42.68], [-6.65, 4.94, 42.68], [-6.65, 4.94, 39.89], [-8.52, 3.09, 39.89], [-8.52, 3.09, 37.02], [-6.65, 4.94, 37.12], [-6.65, 1.25, 34.4], [-8.52, 3.09, 34.23], [-6.65, 1.25, 50.88], [-8.52, -0.6, 51.14], [-8.52, -0.6, 48.35], [-6.66, 1.25, 48.22], [-6.65, 1.25, 45.47], [-8.52, -0.6, 45.47], [-8.52, -0.6, 42.68], [-6.65, 1.25, 42.68], [-6.65, 1.25, 39.89], [-8.52, -0.6, 39.89], [-8.52, -0.59, 37.02], [-6.65, 1.25, 37.1], [-6.65, 4.94, 34.48], [-8.52, -0.6, 34.22], [-10.38, -2.44, 50.88], [-12.24, 3.09, 51.14], [-12.25, 3.09, 48.35], [-10.38, -2.44, 48.22], [-10.38, -2.44, 45.47], [-12.24, 3.09, 45.47], [-12.24, 3.09, 42.68], [-10.38, -2.44, 42.68], [-10.38, -2.44, 39.89], [-12.24, 3.09, 39.89], [-12.24, 3.09, 37.02], [-10.38, -2.44, 37.12], [-10.38, 1.25, 34.4], [-12.24, 3.09, 34.22], [-10.38, 1.25, 50.88], [-12.24, -0.6, 51.14], [-12.25, -0.6, 48.35], [-10.38, 1.25, 48.22], [-10.38, 1.25, 45.47], [-12.24, -0.6, 45.47], [-12.24, -0.6, 42.68], [-10.38, 1.25, 42.68], [-10.38, 1.25, 39.89], [-12.24, -0.6, 39.89], [-12.24, -0.59, 37.02], [-10.38, 1.25, 37.1], [-10.38, -2.44, 34.48], [-12.24, -0.6, 34.22], [-14.11, -2.44, 50.88], [-1.06, 6.78, 51.14], [-1.06, 6.78, 48.35], [-14.11, -2.44, 48.22], [-14.11, -2.44, 45.47], [-1.06, 6.78, 45.47], [-1.06, 6.78, 42.68], [-14.11, -2.44, 42.68], [-14.11, -2.44, 39.89], [-1.06, 6.78, 39.89], [-1.06, 6.78, 37.02], [-14.11, -2.44, 37.11], [-14.11, 1.25, 34.42], [-1.06, 6.78, 34.21], [-14.11, 1.25, 50.88], [-1.06, 3.09, 51.14], [-1.06, 3.09, 48.35], [-14.11, 1.25, 48.22], [-14.11, 1.25, 45.47], [-1.06, 3.09, 45.47], [-1.06, 3.09, 42.68], [-14.11, 1.25, 42.68], [-14.11, 1.25, 39.89], [-1.06, 3.09, 39.89], [-1.06, 3.09, 37.02], [-14.11, 1.25, 37.11], [-14.11, -2.44, 34.45], [-1.06, 3.09, 34.21]], "largest_force_eV_per_A": 0.026}, "notes_on_the_results": {"warnings": ["Spin–orbit coupling may close or invert GeSb₂Te₄'s gap, so its edges may be out by a few tenths of an eV.", "The comparison with measurements had no search of the whole zone, and took every spin–orbit shift from r²SCAN, so it doesn't test how the edges of GeSb₂Te₄ are found here."]}, "run_times": ["structure search with the learned potential PET-MAD and D3 (210 atoms): 265 s on 16 vCPUs (AMD EPYC).", "r²SCAN+rVV10 potentials and edges of a bulk crystal in our DFT code, 2 runs (2 to 7 atoms): 5 to 18 s each on 16 vCPUs (AMD EPYC, Intel Xeon).", "HSE06 band edges of a bulk crystal in our DFT code, 2 runs (2 to 7 atoms): 6 to 31 s each on 16 vCPUs (AMD EPYC).", "r²SCAN+rVV10 relaxation of a slab in our DFT code, 3 runs (98 to 210 atoms): 36 to 582 s each on 16 vCPUs (AMD EPYC).", "r²SCAN+rVV10 single point of a slab in our DFT code, 3 runs (98 to 210 atoms): 78 to 767 s each on 16 vCPUs (AMD EPYC).", "HSE06 band edges of GeSb₂Te₄, at listed points and over the zone, in our DFT code (7 atoms): 35 s on 16 vCPUs (Intel Xeon).", "HSE06 band edges of GeSb₂Te₄ over the zone, without and with spin–orbit coupling, each started from r²SCAN, in our DFT code (7 atoms): 131 s on 16 vCPUs (Intel Xeon).", "HSE06 band edges of MgSe, at listed points and over the zone, in our DFT code (2 atoms): 5 s on 16 vCPUs (AMD EPYC)."]}